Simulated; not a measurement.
{"material": "Pmmn Cu₃Al(021) on P-6m2 InSe(0001)", "family": "metals on semiconductors and insulators", "design": {"substrate": "InSe P-6m2", "film": "Cu3Al", "fit": 1}, "method": "One abrupt interface between two stoichiometric slabs in vacuum, at 0 K, with the film strained to the substrate. Indices are on the axes of each space group's standard setting. Each crystal was relaxed beforehand in r²SCAN+rVV10 in VASP. The learned potential PET-MAD ranked its faces and endings, and with D3 chose the arrangement, and but for magnetic metals and some other magnets set the film's thinning and inner displacements and each slab's far face, which DFT holds as they are. r²SCAN+rVV10 in our DFT code (PAW, 480 eV, dipole correction) relaxed up to 6 Å on each side of the interface, and the same atoms of each slab alone, for up to three pairs of endings. The values are those of the pair with the highest work of separation less the cost of its two cuts, which is the potential's less what the bare slabs gain in DFT. Band edges are those of the unstrained bulk crystals in HSE06, plus any spin–orbit shift from r²SCAN in VASP, lined up by the atoms' potentials in each slab's middle, and followed to the interface along any field there.", "check_against_measurements": {"summary": "The barriers were compared with published measurements on 249 pairs, whatever face was measured and with a pair's two barriers related by its measured gap, and were 0.45 eV off for electrons and 0.53 for holes (root mean square), with the largest misses on wide gaps. Their differences between two substrates under one metal beat predicting none, though for electrons only narrowly without the gaps of over 5 eV, but those between two metals on one substrate didn't: they were 0.44 eV off against 0.38, though 70% of those measured at 0.2 eV or more had the right sign. The works were compared with those of 62 pairs, mostly from liquid drops on ceramics or glass and then raised by 28% (the median by which the solid metals' calculated surface energies exceed their liquids' measured surface tensions), and were 0.76 J/m² too high on average, most of all on nitrides, SiC and diamond, and their differences were worse than predicting none (1.04 against 0.54 J/m²). The dipole is unchecked. Where two metals' barriers were calculated to differ by 0.65 eV or more, the measured difference was typically a third of that, so a ranking of metals is the calculation's, and may not hold in real contacts. The 25 electron barriers that were calculated at 0.6 eV or less, with 1.5 eV or more for holes, were 0.5 eV too low on average. About a fifth of the library was added after this comparison: most of its magnets, ordered alloys and semimetals, every crystal of over 24 atoms, and those with Pr, Nd or a noble gas. Eleven electron barriers with those metals, seven of them Cr's, were then 0.77 eV off, or 0.43 without Cr on BN, which was 2.2 eV too low. Three more were stopped unfinished.", "properties": {"electron barrier": {"bar": "missed, with an error in a change of substrate of 0.63 eV, against a bar of 0.40 and 1.31 for predicting no change", "least_change_taken_as_resolved": "0.65 eV"}, "hole barrier": {"bar": "missed, with an error in a change of substrate of 0.80 eV, against a bar of 0.40 and 1.71 for predicting no change", "least_change_taken_as_resolved": "0.8 eV"}}, "failed": {"a barrier's change between two metals on one substrate": "an error of 0.44 eV, against a bar of 0.40 and 0.38 for predicting no change", "work of separation": "an error in a change of 1.04 J/m², against a bar of 0.45 and 0.54 for predicting no change"}}, "known_limit": "Against measurements of liquid metals on crystals with a gap, this method's works of separation did worse than predicting no change. They are those of ideal, clean faces, and can be many times the measured ones, above all on diamond, SiC and nitrides.", "warnings": ["Nothing tests how far the two crystals would react in time, or whether this interface could be grown. Other faces, endings or oxygen contents can give very different values."], "caution": "Some of these results are doubtful; see the notes after them.", "substrate": {"formula": "InSe", "space_group": "P-6m2", "lattice_lengths_A": [4.026, 4.026, 16.891], "face": "(0001)", "cells_in_the_ending": 1, "outer_planes_before_relaxing": "Se, In at 1.3 Å", "on_the_relaxed_bare_face": "each element's outermost atom lies at a depth of 0.0 Å for Se and 1.3 Å for In", "hse06_gap_eV": 1.1, "r2scan_rvv10_gap_without_spin_orbit_coupling_eV": 0.79, "spin_orbit_coupling_included": true, "bare_ionisation_energy_eV": 5.66, "bare_electron_affinity_eV": 4.56}, "film": {"formula": "Cu3Al", "space_group": "Pmmn", "lattice_lengths_A": [4.175, 5.096, 4.498], "face": "(021)", "cells_in_the_ending": 1, "outer_planes_before_relaxing": "Cu₃Al, Cu₃Al at 0.7 Å, Cu₃Al at 2.2 Å, Cu₃Al at 2.9 Å", "on_the_relaxed_bare_face": "each element's outermost atom lies at a depth of 0.0 Å for Al and 0.0 Å for Cu", "note": "The lattice lengths are the unstrained crystal's, and the bare levels the strained film's.", "bare_work_function_eV": 4.74}, "fit": "2 cells of Cu₃Al(021) on 6 of InSe(0001), with [100] along [11-20], in 84.2 Å² and 192 atoms; the film is strained by +1.2% and −3.6% in the plane and +0.8% along its normal", "values": {"electron_barrier_eV": -0.09, "hole_barrier_eV": 1.19, "work_of_separation_J_per_m2": 0.45, "shortest_distance_across_A": 2.56, "interface_dipole_eV": 0.26}, "standard_errors": {"electron_barrier_eV": 0.2, "hole_barrier_eV": 0.2, "interface_dipole_eV": 0.2}, "definitions": {"electron_barrier_eV": "The substrate's conduction edge less the Fermi level.", "hole_barrier_eV": "The Fermi level less the substrate's valence edge.", "work_of_separation_J_per_m2": "The energy to part the interface into two relaxed slabs, with the film still strained.", "shortest_distance_across_A": "The shortest distance between an atom of the substrate and one of the film.", "interface_dipole_eV": "How far joining raises the film's levels against the substrate's, from where a common vacuum level puts them.", "standard_errors": "Rough allowances for tied endings, a field in a slab, charge in r²SCAN's bands or a semimetal's gap on the k-mesh. They aren't statistical, and leave out the method's own error."}, "search": ["the learned potential PET-MAD, with D3's dispersion, relaxed 32 placings, and has a work of separation of 0.70 J/m² for this one", "InSe ends, before relaxing and in one cell of its face, in Se, In at 1.3 Å", "Cu₃Al ends, before relaxing and in one cell of its face, in Cu₃Al, Cu₃Al at 0.7 Å, Cu₃Al at 2.2 Å, Cu₃Al at 2.9 Å"], "other_endings": [], "bonding": "shortest distance across 2.56 Å (Cu–Se, the film's atom first); contacts within 1.17 times their covalent radii and 0.7 Å of both atoms' shortest: Cu–Se 7.1 per nm² at 2.56–2.91 Å", "structure": {"cell_A": [[4.026, 0.0, 0.0], [0.0, 20.92, 0.0], [0.0, 0.0, 60.48]], "symbols": "Se In In Se Se In In Se Se In In Se Se In In Se Se In In Se Se In In Se Se In In Se Se In In Se Se In In Se Se In In Se Se In In Se Se In In Se Se In In Se Se In In Se Se In In Se Se In In Se Se In In Se Se In In Se Se In In Se Se In In Se Se In In Se Se In In Se Se In In Se Se In In Se Cu Cu Al Cu Cu Al Cu Cu Cu Cu Al Cu Cu Al Cu Cu Cu Cu Al Cu Cu Al Cu Cu Cu Cu Al Cu Cu Al Cu Cu Cu Cu Al Cu Cu Al Cu Cu Cu Cu Al Cu Cu Al Cu Cu Cu Cu Al Cu Cu Al Cu Cu Cu Cu Al Cu Cu Al Cu Cu Cu Cu Al Cu Cu Al Cu Cu Cu Cu Al Cu Cu Al Cu Cu Cu Cu Al Cu Cu Al Cu Cu Cu Cu Al Cu Cu Al Cu Cu", "substrate_atoms": 96, "positions_from_the_learned_potential_A": [[0.0, 0.01, 7.81], [0.0, 2.33, 9.08], [0.0, 2.32, 11.87], [0.0, 0.0, 13.14], [2.01, 1.16, 16.26], [0.0, 0.0, 17.52], [0.0, 0.0, 20.31], [2.01, 1.16, 21.58], [0.0, 0.0, 24.7], [0.0, 2.32, 25.97], [0.0, 2.32, 28.76], [0.0, 0.0, 30.03], [2.01, 1.16, 33.15], [0.0, 0.0, 34.4], [0.08, 20.87, 37.2], [2.12, 1.09, 38.53], [2.02, 3.49, 7.81], [2.02, 5.82, 9.08], [2.01, 5.81, 11.87], [2.01, 3.49, 13.14], [0.0, 4.65, 16.26], [2.01, 3.49, 17.52], [2.01, 3.49, 20.31], [0.0, 4.65, 21.58], [2.01, 3.49, 24.7], [2.01, 5.81, 25.97], [2.01, 5.81, 28.76], [2.01, 3.49, 30.03], [0.0, 4.65, 33.15], [2.01, 3.49, 34.41], [2.0, 3.48, 37.25], [3.98, 4.66, 38.59], [0.0, 6.98, 7.81], [0.0, 9.3, 9.08], [0.0, 9.3, 11.87], [0.0, 6.97, 13.14], [2.01, 8.14, 16.26], [0.0, 6.97, 17.52], [0.0, 6.97, 20.31], [2.01, 8.14, 21.58], [0.0, 6.97, 24.7], [0.0, 9.3, 25.97], [0.0, 9.3, 28.76], [0.0, 6.97, 30.03], [2.01, 8.14, 33.15], [0.0, 6.98, 34.39], [0.12, 6.92, 37.18], [2.15, 8.1, 38.47], [2.02, 10.47, 7.81], [2.02, 12.79, 9.08], [2.01, 12.78, 11.87], [2.01, 10.46, 13.14], [0.0, 11.62, 16.26], [2.01, 10.46, 17.52], [2.01, 10.46, 20.31], [0.0, 11.62, 21.58], [2.01, 10.46, 24.7], [2.01, 12.78, 25.97], [2.01, 12.78, 28.76], [2.01, 10.46, 30.03], [0.0, 11.62, 33.15], [2.01, 10.46, 34.4], [1.96, 10.43, 37.2], [3.94, 11.56, 38.55], [0.0, 13.95, 7.81], [0.0, 16.28, 9.08], [0.0, 16.27, 11.87], [0.0, 13.95, 13.14], [2.01, 15.11, 16.26], [0.0, 13.95, 17.52], [0.0, 13.95, 20.31], [2.01, 15.11, 21.58], [0.0, 13.95, 24.7], [0.0, 16.27, 25.97], [0.0, 16.27, 28.76], [0.0, 13.95, 30.03], [2.01, 15.11, 33.15], [0.0, 13.95, 34.41], [0.04, 13.91, 37.24], [2.07, 15.11, 38.56], [2.02, 17.44, 7.81], [2.02, 19.76, 9.08], [2.01, 19.76, 11.87], [2.01, 17.43, 13.14], [0.0, 18.6, 16.26], [2.01, 17.43, 17.52], [2.01, 17.43, 20.31], [0.0, 18.6, 21.58], [2.01, 17.43, 24.7], [2.01, 19.76, 25.97], [2.01, 19.76, 28.76], [2.01, 17.43, 30.03], [0.0, 18.6, 33.15], [2.0, 17.44, 34.39], [1.93, 17.4, 37.19], [3.91, 18.55, 38.51], [0.84, 13.3, 52.64], [0.84, 15.91, 52.63], [0.84, 18.51, 52.67], [0.84, 10.65, 52.6], [2.86, 19.81, 52.02], [2.85, 11.96, 52.11], [2.86, 14.6, 52.02], [2.86, 17.19, 52.02], [0.84, 19.82, 50.46], [0.84, 11.97, 50.46], [0.84, 14.6, 50.49], [0.84, 17.21, 50.45], [2.86, 15.9, 49.77], [2.86, 18.5, 49.78], [2.86, 10.68, 49.79], [2.86, 13.26, 49.79], [0.84, 15.9, 48.27], [0.85, 18.52, 48.26], [0.84, 10.68, 48.27], [0.84, 13.29, 48.28], [2.86, 11.99, 47.58], [2.86, 14.59, 47.57], [2.86, 17.22, 47.57], [2.86, 19.84, 47.57], [0.84, 11.96, 46.06], [0.85, 14.57, 46.06], [0.84, 17.2, 46.06], [0.85, 19.8, 46.05], [2.85, 18.5, 45.32], [2.86, 10.64, 45.35], [2.86, 13.28, 45.37], [2.86, 15.9, 45.35], [0.84, 18.52, 43.82], [0.85, 10.64, 43.85], [0.85, 13.29, 43.87], [0.84, 15.93, 43.86], [2.84, 14.62, 43.18], [2.85, 17.2, 43.04], [2.86, 19.82, 43.09], [2.88, 11.95, 43.18], [0.82, 14.6, 41.66], [0.85, 17.21, 41.59], [0.85, 19.85, 41.58], [0.87, 11.99, 41.64], [2.89, 10.71, 40.94], [2.85, 13.3, 41.05], [2.83, 15.87, 40.9], [2.88, 18.54, 40.85], [0.84, 2.84, 52.64], [0.84, 5.45, 52.63], [0.84, 8.05, 52.67], [0.84, 0.19, 52.6], [2.86, 9.35, 52.02], [2.85, 1.5, 52.11], [2.86, 4.14, 52.02], [2.86, 6.73, 52.02], [0.84, 9.36, 50.46], [0.84, 1.51, 50.46], [0.84, 4.14, 50.49], [0.84, 6.75, 50.45], [2.86, 5.44, 49.77], [2.86, 8.04, 49.78], [2.86, 0.22, 49.79], [2.86, 2.8, 49.79], [0.84, 5.44, 48.27], [0.85, 8.06, 48.26], [0.84, 0.22, 48.27], [0.84, 2.83, 48.28], [2.86, 1.53, 47.58], [2.86, 4.13, 47.57], [2.86, 6.76, 47.57], [2.86, 9.38, 47.57], [0.84, 1.5, 46.06], [0.85, 4.11, 46.06], [0.84, 6.74, 46.06], [0.85, 9.34, 46.05], [2.86, 8.04, 45.34], [2.86, 0.18, 45.36], [2.86, 2.82, 45.37], [2.86, 5.44, 45.35], [0.86, 8.06, 43.84], [0.84, 0.18, 43.87], [0.84, 2.84, 43.87], [0.85, 5.46, 43.85], [2.87, 4.16, 43.18], [2.86, 6.75, 43.05], [2.86, 9.35, 43.11], [2.84, 1.49, 43.18], [0.87, 4.13, 41.63], [0.85, 6.75, 41.6], [0.85, 9.37, 41.59], [0.81, 1.52, 41.67], [2.83, 0.25, 40.9], [2.85, 2.82, 41.06], [2.89, 5.41, 40.91], [2.84, 8.08, 40.86]], "relaxed_positions_A": [[0.0, 0.01, 7.81], [0.0, 2.33, 9.08], [0.0, 2.32, 11.87], [0.0, 0.0, 13.14], [2.01, 1.16, 16.26], [0.0, 0.0, 17.52], [0.0, 0.0, 20.31], [2.01, 1.16, 21.58], [0.0, 0.0, 24.7], [0.0, 2.32, 25.97], [0.0, 2.32, 28.76], [0.0, 0.0, 30.03], [2.01, 1.16, 33.15], [0.01, 0.0, 34.4], [0.03, 20.86, 37.17], [2.07, 1.08, 38.5], [2.02, 3.49, 7.81], [2.02, 5.82, 9.08], [2.01, 5.81, 11.87], [2.01, 3.49, 13.14], [0.0, 4.65, 16.26], [2.01, 3.49, 17.52], [2.01, 3.49, 20.31], [0.0, 4.65, 21.58], [2.01, 3.49, 24.7], [2.01, 5.81, 25.97], [2.01, 5.81, 28.76], [2.01, 3.49, 30.03], [0.0, 4.65, 33.15], [2.01, 3.49, 34.42], [1.97, 3.45, 37.22], [3.96, 4.64, 38.53], [0.0, 6.98, 7.81], [0.0, 9.3, 9.08], [0.0, 9.3, 11.87], [0.0, 6.97, 13.14], [2.01, 8.14, 16.26], [0.0, 6.97, 17.52], [0.0, 6.97, 20.31], [2.01, 8.14, 21.58], [0.0, 6.97, 24.7], [0.0, 9.3, 25.97], [0.0, 9.3, 28.76], [0.0, 6.97, 30.03], [2.01, 8.14, 33.15], [0.01, 6.98, 34.4], [0.06, 6.92, 37.17], [2.1, 8.09, 38.45], [2.02, 10.47, 7.81], [2.02, 12.79, 9.08], [2.01, 12.78, 11.87], [2.01, 10.46, 13.14], [0.0, 11.62, 16.26], [2.01, 10.46, 17.52], [2.01, 10.46, 20.31], [0.0, 11.62, 21.58], [2.01, 10.46, 24.7], [2.01, 12.78, 25.97], [2.01, 12.78, 28.76], [2.01, 10.46, 30.03], [0.0, 11.62, 33.15], [2.01, 10.46, 34.4], [1.96, 10.42, 37.16], [3.95, 11.56, 38.48], [0.0, 13.95, 7.81], [0.0, 16.28, 9.08], [0.0, 16.27, 11.87], [0.0, 13.95, 13.14], [2.01, 15.11, 16.26], [0.0, 13.95, 17.52], [0.0, 13.95, 20.31], [2.01, 15.11, 21.58], [0.0, 13.95, 24.7], [0.0, 16.27, 25.97], [0.0, 16.27, 28.76], [0.0, 13.95, 30.03], [2.01, 15.11, 33.15], [0.01, 13.95, 34.42], [0.02, 13.92, 37.21], [2.05, 15.12, 38.52], [2.02, 17.44, 7.81], [2.02, 19.76, 9.08], [2.01, 19.76, 11.87], [2.01, 17.43, 13.14], [0.0, 18.6, 16.26], [2.01, 17.43, 17.52], [2.01, 17.43, 20.31], [0.0, 18.6, 21.58], [2.01, 17.43, 24.7], [2.01, 19.76, 25.97], [2.01, 19.76, 28.76], [2.01, 17.43, 30.03], [0.0, 18.6, 33.15], [2.01, 17.44, 34.39], [1.92, 17.41, 37.16], [3.91, 18.55, 38.48], [0.85, 13.31, 52.76], [0.85, 15.92, 52.75], [0.85, 18.52, 52.8], [0.85, 10.66, 52.73], [2.86, 19.82, 52.15], [2.86, 11.98, 52.23], [2.86, 14.61, 52.14], [2.86, 17.21, 52.15], [0.85, 19.83, 50.58], [0.85, 11.98, 50.59], [0.85, 14.61, 50.61], [0.85, 17.22, 50.58], [2.86, 15.91, 49.9], [2.86, 18.52, 49.91], [2.86, 10.69, 49.92], [2.87, 13.28, 49.92], [0.85, 15.91, 48.4], [0.85, 18.53, 48.39], [0.85, 10.69, 48.4], [0.85, 13.3, 48.4], [2.86, 12.0, 47.71], [2.86, 14.61, 47.7], [2.86, 17.23, 47.7], [2.87, 19.85, 47.7], [0.85, 11.97, 46.19], [0.85, 14.59, 46.19], [0.85, 17.21, 46.19], [0.85, 19.81, 46.18], [2.86, 18.51, 45.43], [2.87, 10.65, 45.45], [2.86, 13.3, 45.47], [2.86, 15.92, 45.45], [0.85, 18.53, 43.92], [0.86, 10.63, 43.94], [0.85, 13.29, 43.95], [0.85, 15.93, 43.96], [2.85, 14.62, 43.28], [2.86, 17.21, 43.13], [2.87, 19.83, 43.17], [2.88, 11.96, 43.26], [0.82, 14.62, 41.75], [0.85, 17.2, 41.66], [0.86, 19.83, 41.63], [0.87, 11.97, 41.73], [2.88, 10.69, 41.04], [2.86, 13.29, 41.14], [2.84, 15.88, 40.96], [2.89, 18.5, 40.91], [0.85, 2.85, 52.76], [0.85, 5.46, 52.75], [0.85, 8.06, 52.8], [0.85, 0.2, 52.73], [2.86, 9.36, 52.15], [2.86, 1.52, 52.23], [2.86, 4.15, 52.14], [2.86, 6.75, 52.15], [0.85, 9.37, 50.58], [0.85, 1.52, 50.59], [0.85, 4.15, 50.61], [0.85, 6.76, 50.58], [2.86, 5.45, 49.9], [2.86, 8.06, 49.91], [2.86, 0.23, 49.92], [2.87, 2.82, 49.92], [0.85, 5.45, 48.4], [0.85, 8.07, 48.39], [0.85, 0.23, 48.4], [0.85, 2.84, 48.4], [2.86, 1.54, 47.71], [2.86, 4.15, 47.7], [2.86, 6.77, 47.7], [2.87, 9.39, 47.7], [0.85, 1.51, 46.19], [0.85, 4.13, 46.19], [0.85, 6.75, 46.19], [0.85, 9.35, 46.18], [2.87, 8.05, 45.44], [2.86, 0.19, 45.45], [2.87, 2.84, 45.47], [2.87, 5.46, 45.45], [0.86, 8.07, 43.94], [0.85, 0.17, 43.95], [0.85, 2.82, 43.95], [0.86, 5.46, 43.95], [2.88, 4.16, 43.28], [2.87, 6.76, 43.14], [2.86, 9.36, 43.19], [2.85, 1.49, 43.25], [0.88, 4.15, 41.74], [0.86, 6.74, 41.67], [0.85, 9.35, 41.63], [0.83, 1.5, 41.73], [2.84, 0.23, 40.99], [2.87, 2.83, 41.14], [2.9, 5.42, 40.98], [2.85, 8.04, 40.9]], "largest_force_eV_per_A": 0.036}, "notes_on_the_results": {"warnings": ["The Fermi level has reached r²SCAN's own conduction band, whose carriers hold it back, so the barriers are less sure. The edges are read just behind the relaxed atoms.", "A negative barrier's size isn't reliable, since the edges were corrected after the charge had settled, and the k-mesh misses the band's extremum. It means that there is little or no barrier, and that the other is about the gap."]}, "run_times": ["structure search with the learned potential PET-MAD and D3 (192 atoms): 271 s on 16 vCPUs (AMD EPYC).", "r²SCAN+rVV10 potentials and edges of a bulk crystal in our DFT code (8 atoms): 7 s on 16 vCPUs (AMD EPYC).", "HSE06 band edges of a bulk crystal in our DFT code (8 atoms): 10 s on 16 vCPUs (AMD EPYC).", "r²SCAN+rVV10 relaxation of a slab in our DFT code, 3 runs (96 to 192 atoms): 152 to 1,435 s each on 16 vCPUs (Intel Xeon).", "r²SCAN+rVV10 single point of a slab in our DFT code (192 atoms): 456 s on 60 vCPUs (AMD EPYC).", "r²SCAN+rVV10 single point of a slab in our DFT code, 2 runs (96 atoms): 156 to 330 s each on 16 vCPUs (Intel Xeon)."]}